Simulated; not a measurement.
{"material": "Pm-3m Sc₃InN(100) on P-62m CaAgAs(10-10)", "family": "metals on semiconductors and insulators", "design": {"substrate": "CaAgAs", "film": "Sc3InN", "fit": 1}, "method": "One abrupt interface between two stoichiometric slabs in vacuum, at 0 K, with the film strained to the substrate. Indices are on the axes of each space group's standard setting. Each crystal was relaxed beforehand in r²SCAN+rVV10 in VASP. The learned potential PET-MAD ranked its faces and endings, and with D3 chose the arrangement, and but for magnetic metals and some other magnets set the film's thinning and inner displacements and each slab's far face, which DFT holds as they are. r²SCAN+rVV10 in our DFT code (PAW, 480 eV, dipole correction) relaxed up to 6 Å on each side of the interface, and the same atoms of each slab alone, for up to three pairs of endings. The values are those of the pair with the highest work of separation less the cost of its two cuts, which is the potential's less what the bare slabs gain in DFT. Band edges are those of the unstrained bulk crystals in HSE06, plus any spin–orbit shift, lined up by the atoms' potentials in each slab's middle, and followed to the interface along any field there. The spin–orbit shifts of CaAgAs are HSE06's own, on that build. They're how far the whole zone's edges move, against the mean potential, when the coupling is turned on.", "check_against_measurements": {"summary": "The barriers were compared with published measurements on 249 pairs, whatever face was measured and with a pair's two barriers related by its measured gap, and were 0.45 eV off for electrons and 0.53 for holes (root mean square), with the largest misses on wide gaps. Their differences between two substrates under one metal beat predicting none, though for electrons only narrowly without the gaps of over 5 eV, but those between two metals on one substrate didn't: they were 0.44 eV off against 0.38, though 70% of those measured at 0.2 eV or more had the right sign. The works were compared with those of 62 pairs, mostly from liquid drops on ceramics or glass and then raised by 28% (the median by which the solid metals' calculated surface energies exceed their liquids' measured surface tensions), and were 0.76 J/m² too high on average, most of all on nitrides, SiC and diamond, and their differences were worse than predicting none (1.04 against 0.54 J/m²). The dipole is unchecked. Where two metals' barriers were calculated to differ by 0.65 eV or more, the measured difference was typically a third of that, so a ranking of metals is the calculation's, and may not hold in real contacts. The 25 electron barriers that were calculated at 0.6 eV or less, with 1.5 eV or more for holes, were 0.5 eV too low on average. About a fifth of the library was added after this comparison: most of its magnets, ordered alloys and semimetals, every crystal of over 24 atoms, and those with Pr, Nd or a noble gas. Eleven electron barriers with those metals, seven of them Cr's, were then 0.77 eV off, or 0.43 without Cr on BN, which was 2.2 eV too low. Three more were stopped unfinished.", "properties": {"electron barrier": {"bar": "missed, with an error in a change of substrate of 0.63 eV, against a bar of 0.40 and 1.31 for predicting no change", "least_change_taken_as_resolved": "0.65 eV"}, "hole barrier": {"bar": "missed, with an error in a change of substrate of 0.80 eV, against a bar of 0.40 and 1.71 for predicting no change", "least_change_taken_as_resolved": "0.8 eV"}}, "failed": {"a barrier's change between two metals on one substrate": "an error of 0.44 eV, against a bar of 0.40 and 0.38 for predicting no change", "work of separation": "an error in a change of 1.04 J/m², against a bar of 0.45 and 0.54 for predicting no change"}}, "known_limit": "Against measurements of liquid metals on crystals with a gap, this method's works of separation did worse than predicting no change. They are those of ideal, clean faces, and can be many times the measured ones, above all on diamond, SiC and nitrides.", "warnings": ["Nothing tests how far the two crystals would react in time, or whether this interface could be grown. Other faces, endings or oxygen contents can give very different values."], "caution": "Some of these results are doubtful; see the notes after them.", "substrate": {"formula": "CaAgAs", "space_group": "P-62m", "lattice_lengths_A": [7.18, 7.18, 4.264], "face": "(10-10)", "cells_in_the_ending": 1, "outer_planes_before_relaxing": "Ag, As at 0.5 Å, Ca at 1.0 Å, Ca at 2.1 Å", "on_the_relaxed_bare_face": "each element's outermost atom lies at a depth of 0.0 Å for Ag, 0.3 Å for As and 0.6 Å for Ca", "hse06_gap_eV": 0.06, "r2scan_rvv10_gap_without_spin_orbit_coupling_eV": 0.1, "spin_orbit_coupling_included": true, "bare_ionisation_energy_eV": 3.73, "bare_electron_affinity_eV": 3.67}, "film": {"formula": "Sc3InN", "space_group": "Pm-3m", "lattice_lengths_A": [4.453, 4.453, 4.453], "face": "(100)", "cells_in_the_ending": 1, "outer_planes_before_relaxing": "Sc₂N, ScIn at 2.2 Å", "on_the_relaxed_bare_face": "each element's outermost atom lies at a depth of 0.0 Å for Sc, 0.2 Å for N and 2.3 Å for In", "note": "The lattice lengths are the unstrained crystal's, and the bare levels the strained film's.", "bare_work_function_eV": 3.32}, "fit": "5 cells of Sc₃InN(100) on 3 of CaAgAs(10-10), with [010] along [0001], in 91.9 Å² and 183 atoms; the film is strained by −3.2% and −4.2% in the plane and +2.9% along its normal", "values": {"electron_barrier_eV": -0.15, "hole_barrier_eV": 0.21, "work_of_separation_J_per_m2": 2.38, "shortest_distance_across_A": 2.68, "interface_dipole_eV": -0.19}, "standard_errors": {"electron_barrier_eV": 0.2, "hole_barrier_eV": 0.2, "interface_dipole_eV": 0.2}, "definitions": {"electron_barrier_eV": "The substrate's conduction edge less the Fermi level.", "hole_barrier_eV": "The Fermi level less the substrate's valence edge.", "work_of_separation_J_per_m2": "The energy to part the interface into two relaxed slabs, with the film still strained.", "shortest_distance_across_A": "The shortest distance between an atom of the substrate and one of the film.", "interface_dipole_eV": "How far joining raises the film's levels against the substrate's, from where a common vacuum level puts them.", "standard_errors": "Rough allowances for tied endings, a field in a slab, charge in r²SCAN's bands or a semimetal's gap on the k-mesh. They aren't statistical, and leave out the method's own error."}, "search": ["the learned potential PET-MAD, with D3's dispersion, relaxed 48 placings of 6 pairs of endings, and has a work of separation of 2.65 J/m² for this one", "CaAgAs ends, before relaxing and in one cell of its face, in Ag, As at 0.5 Å, Ca at 1.0 Å, Ca at 2.1 Å", "Sc₃InN ends, before relaxing and in one cell of its face, in Sc₂N, ScIn at 2.2 Å"], "other_endings": ["in the same DFT with CaAgAs ending in Ca, As at 0.5 Å, Ag at 1.0 Å, CaAgAs at 2.6 Å, which ranks 0.56 J/m² behind: electron barrier −0.01 eV, hole barrier 0.07 eV, dipole +0.79 eV and work of separation 1.81 J/m², with a bare ionisation energy of 2.61 eV for CaAgAs and N–Ca nearest across (its joined cell's furthest atom, of Ag, moved 1.15 Å; less sure, for charge in r²SCAN's own bands, a negative barrier and the start of a reaction or of mixing)", "in the same DFT with Sc₃InN ending in ScIn, Sc₂N at 2.2 Å, which ranks 0.56 J/m² behind: electron barrier 0.05 eV, hole barrier 0.01 eV and work of separation 1.81 J/m², with a bare work function of 3.66 eV for Sc₃InN and Sc–As nearest across (its joined cell's furthest atom, of Ag, moved 1.49 Å; less sure, for charge in r²SCAN's own bands and a rearranged joined cell)"], "bonding": "shortest distance across 2.68 Å (Sc–As, the film's atom first); contacts within 1.17 times their covalent radii and 0.7 Å of both atoms' shortest: Sc–As 9.8 per nm² at 2.68–3.03 Å, Sc–Ag 13.1 per nm² at 2.70–3.13 Å, Sc–Ca 4.4 per nm² at 3.30–3.51 Å", "structure": {"cell_A": [[4.264, 0.0, 0.0], [0.0, 21.541, 0.0], [0.0, 0.0, 50.4]], "symbols": "Ca Ag As Ag As Ca Ca As Ag Ca Ag As Ag As Ca Ca As Ag Ca Ag As Ag As Ca Ca As Ag Ca Ag As Ag As Ca Ca As Ag Ca Ag As Ag As Ca Ca As Ag Ca Ag As Ag As Ca Ca As Ag Ca Ag As Ag As Ca Ca As Ag Ca Ag As Ag As Ca Ca As Ag Ca Ag As Ag As Ca Ca As Ag Ca Ag As Ag As Ca Ca As Ag Ca Ag As Ag As Ca Ca As Ag Ca Ag As Ag As Ca Ca As Ag Sc In Sc Sc N Sc In Sc Sc N Sc In Sc Sc N Sc In Sc Sc N Sc In Sc Sc N Sc In Sc Sc N Sc In Sc Sc N Sc In Sc Sc N Sc In Sc Sc N Sc In Sc Sc N Sc In Sc Sc N Sc In Sc Sc N Sc In Sc Sc N Sc In Sc Sc N Sc In Sc Sc N", "substrate_atoms": 108, "positions_from_the_learned_potential_A": [[4.26, 2.9, 6.92], [2.13, 5.59, 7.09], [0.0, 7.19, 6.83], [2.13, 0.9, 8.38], [2.13, 3.57, 8.83], [4.26, 5.73, 9.43], [4.26, 2.07, 10.48], [2.13, 7.18, 11.0], [2.13, 4.49, 11.48], [0.0, 6.56, 13.04], [2.13, 1.8, 13.04], [0.0, 3.59, 13.04], [2.13, 4.49, 14.59], [2.13, 0.0, 15.11], [0.0, 2.1, 15.61], [0.0, 5.69, 16.68], [2.13, 3.59, 17.18], [2.13, 0.9, 17.7], [0.0, 2.97, 19.26], [2.13, 5.39, 19.26], [0.0, 7.18, 19.26], [2.13, 0.9, 20.81], [2.13, 3.59, 21.33], [0.0, 5.69, 21.83], [0.0, 2.1, 22.9], [2.13, 7.18, 23.4], [2.13, 4.49, 23.92], [4.26, 6.65, 25.36], [2.13, 1.76, 25.39], [4.26, 3.6, 25.35], [2.13, 4.46, 26.67], [2.13, 0.04, 27.5], [4.26, 2.09, 27.85], [0.0, 5.42, 28.5], [2.13, 3.64, 29.17], [2.12, 1.22, 30.08], [4.26, 10.08, 6.92], [2.13, 12.77, 7.09], [0.0, 14.37, 6.83], [2.13, 8.08, 8.38], [2.13, 10.75, 8.83], [4.26, 12.91, 9.43], [4.26, 9.25, 10.48], [2.13, 14.36, 11.0], [2.13, 11.67, 11.48], [0.0, 13.74, 13.04], [2.13, 8.98, 13.04], [0.0, 10.77, 13.04], [2.13, 11.67, 14.59], [2.13, 7.18, 15.11], [0.0, 9.28, 15.61], [0.0, 12.88, 16.68], [2.13, 10.77, 17.18], [2.13, 8.08, 17.7], [0.0, 10.15, 19.26], [2.13, 12.57, 19.26], [0.0, 14.36, 19.26], [2.13, 8.08, 20.81], [2.13, 10.77, 21.33], [0.0, 12.88, 21.83], [0.0, 9.28, 22.9], [2.13, 14.36, 23.4], [2.13, 11.67, 23.92], [0.0, 13.79, 25.5], [2.13, 9.03, 25.5], [4.26, 10.74, 25.61], [2.13, 11.66, 26.95], [2.13, 7.16, 27.48], [0.0, 9.06, 28.29], [4.26, 12.58, 29.13], [2.13, 10.4, 30.16], [2.13, 6.2, 30.24], [4.26, 17.26, 6.92], [2.13, 19.95, 7.09], [0.0, 0.01, 6.83], [2.13, 15.26, 8.38], [2.13, 17.93, 8.83], [4.26, 20.09, 9.43], [4.26, 16.43, 10.48], [2.13, 21.54, 11.0], [2.13, 18.85, 11.48], [0.0, 20.92, 13.04], [2.13, 16.16, 13.04], [0.0, 17.95, 13.04], [2.13, 18.85, 14.59], [2.13, 14.36, 15.11], [0.0, 16.47, 15.61], [0.0, 20.06, 16.68], [2.13, 17.95, 17.18], [2.13, 15.26, 17.7], [0.0, 17.33, 19.26], [2.13, 19.75, 19.26], [0.0, 21.54, 19.26], [2.13, 15.26, 20.81], [2.13, 17.95, 21.33], [0.0, 20.06, 21.83], [0.0, 16.47, 22.9], [2.13, 21.54, 23.4], [2.13, 18.85, 23.92], [4.26, 20.88, 25.46], [2.14, 16.21, 25.57], [0.0, 17.9, 25.66], [2.14, 18.9, 27.11], [2.14, 14.29, 27.59], [0.01, 16.49, 28.41], [4.26, 20.42, 29.24], [2.13, 18.53, 30.22], [2.13, 14.6, 30.15], [4.26, 16.65, 43.57], [2.13, 18.8, 43.5], [2.13, 16.65, 41.33], [4.26, 18.8, 41.33], [4.26, 16.64, 41.3], [0.0, 16.65, 39.04], [2.13, 18.8, 39.02], [2.13, 16.65, 36.77], [4.26, 18.8, 36.77], [4.26, 16.65, 36.77], [0.0, 16.64, 34.53], [2.13, 18.78, 34.48], [2.13, 16.58, 32.15], [4.26, 18.69, 32.08], [4.26, 16.62, 32.43], [4.26, 12.34, 43.57], [2.13, 14.49, 43.5], [2.13, 12.34, 41.33], [4.26, 14.49, 41.33], [4.26, 12.34, 41.3], [0.0, 12.34, 39.04], [2.13, 14.49, 39.02], [2.13, 12.34, 36.77], [4.26, 14.49, 36.77], [4.26, 12.34, 36.77], [0.0, 12.34, 34.49], [2.13, 14.48, 34.51], [2.13, 12.41, 32.12], [0.0, 14.51, 32.16], [4.26, 12.37, 32.32], [4.26, 8.03, 43.57], [2.13, 10.18, 43.5], [2.13, 8.03, 41.33], [4.26, 10.18, 41.33], [4.26, 8.03, 41.3], [0.0, 8.03, 39.04], [2.13, 10.18, 39.02], [2.13, 8.03, 36.77], [4.26, 10.19, 36.77], [4.26, 8.03, 36.77], [0.0, 8.1, 34.5], [2.13, 10.22, 34.47], [2.13, 8.16, 32.09], [4.26, 10.26, 32.01], [4.26, 8.14, 32.39], [4.26, 3.72, 43.57], [2.13, 5.87, 43.5], [2.13, 3.72, 41.33], [4.26, 5.88, 41.33], [4.26, 3.72, 41.3], [0.0, 3.72, 39.04], [2.13, 5.88, 39.02], [2.13, 3.72, 36.77], [4.26, 5.88, 36.77], [4.26, 3.72, 36.77], [4.26, 3.7, 34.43], [2.13, 5.9, 34.49], [2.13, 3.74, 31.85], [0.0, 5.94, 32.23], [4.26, 3.72, 32.33], [4.26, 20.96, 43.57], [2.13, 1.57, 43.5], [2.13, 20.96, 41.33], [4.26, 1.57, 41.33], [4.26, 20.95, 41.3], [0.0, 20.96, 39.04], [2.13, 1.57, 39.02], [2.13, 20.96, 36.77], [4.26, 1.57, 36.77], [4.26, 20.96, 36.77], [0.0, 20.92, 34.47], [2.13, 1.54, 34.44], [2.13, 20.84, 32.1], [0.0, 1.5, 32.09], [4.26, 20.84, 32.29]], "relaxed_positions_A": [[4.26, 2.9, 6.92], [2.13, 5.59, 7.09], [0.0, 7.19, 6.83], [2.13, 0.9, 8.38], [2.13, 3.57, 8.83], [4.26, 5.73, 9.43], [4.26, 2.07, 10.48], [2.13, 7.18, 11.0], [2.13, 4.49, 11.48], [0.0, 6.56, 13.04], [2.13, 1.8, 13.04], [0.0, 3.59, 13.04], [2.13, 4.49, 14.59], [2.13, 0.0, 15.11], [0.0, 2.1, 15.61], [0.0, 5.69, 16.68], [2.13, 3.59, 17.18], [2.13, 0.9, 17.7], [0.0, 2.97, 19.26], [2.13, 5.39, 19.26], [0.0, 7.18, 19.26], [2.13, 0.9, 20.81], [2.13, 3.59, 21.33], [0.0, 5.69, 21.83], [0.0, 2.1, 22.9], [2.13, 7.18, 23.4], [2.13, 4.49, 23.92], [4.26, 6.64, 25.37], [2.13, 1.75, 25.41], [4.26, 3.6, 25.35], [2.13, 4.49, 26.7], [2.13, 0.06, 27.52], [4.26, 2.12, 27.88], [-0.0, 5.44, 28.54], [2.13, 3.64, 29.21], [2.13, 1.22, 30.06], [4.26, 10.08, 6.92], [2.13, 12.77, 7.09], [0.0, 14.37, 6.83], [2.13, 8.08, 8.38], [2.13, 10.75, 8.83], [4.26, 12.91, 9.43], [4.26, 9.25, 10.48], [2.13, 14.36, 11.0], [2.13, 11.67, 11.48], [0.0, 13.74, 13.04], [2.13, 8.98, 13.04], [0.0, 10.77, 13.04], [2.13, 11.67, 14.59], [2.13, 7.18, 15.11], [0.0, 9.28, 15.61], [0.0, 12.88, 16.68], [2.13, 10.77, 17.18], [2.13, 8.08, 17.7], [0.0, 10.15, 19.26], [2.13, 12.57, 19.26], [0.0, 14.36, 19.26], [2.13, 8.08, 20.81], [2.13, 10.77, 21.33], [0.0, 12.88, 21.83], [0.0, 9.28, 22.9], [2.13, 14.36, 23.4], [2.13, 11.67, 23.92], [-0.0, 13.76, 25.53], [2.13, 9.02, 25.49], [4.26, 10.73, 25.59], [2.13, 11.65, 27.0], [2.13, 7.17, 27.47], [-0.0, 9.06, 28.36], [4.26, 12.65, 29.23], [2.13, 10.44, 30.14], [2.13, 6.22, 30.26], [4.26, 17.26, 6.92], [2.13, 19.95, 7.09], [0.0, 0.01, 6.83], [2.13, 15.26, 8.38], [2.13, 17.93, 8.83], [4.26, 20.09, 9.43], [4.26, 16.43, 10.48], [2.13, 21.54, 11.0], [2.13, 18.85, 11.48], [0.0, 20.92, 13.04], [2.13, 16.16, 13.04], [0.0, 17.95, 13.04], [2.13, 18.85, 14.59], [2.13, 14.36, 15.11], [0.0, 16.47, 15.61], [0.0, 20.06, 16.68], [2.13, 17.95, 17.18], [2.13, 15.26, 17.7], [0.0, 17.33, 19.26], [2.13, 19.75, 19.26], [0.0, 21.54, 19.26], [2.13, 15.26, 20.81], [2.13, 17.95, 21.33], [0.0, 20.06, 21.83], [0.0, 16.47, 22.9], [2.13, 21.54, 23.4], [2.13, 18.85, 23.92], [4.26, 20.85, 25.51], [2.13, 16.19, 25.56], [0.0, 17.9, 25.65], [2.13, 18.87, 27.25], [2.13, 14.29, 27.58], [-0.0, 16.46, 28.48], [4.26, 20.5, 29.35], [2.13, 18.52, 30.18], [2.13, 14.62, 30.17], [4.26, 16.66, 43.58], [2.13, 18.81, 43.51], [2.13, 16.66, 41.34], [4.27, 18.81, 41.34], [4.27, 16.66, 41.31], [0.0, 16.66, 39.05], [2.13, 18.81, 39.03], [2.13, 16.66, 36.78], [4.26, 18.81, 36.78], [4.26, 16.66, 36.78], [-0.0, 16.64, 34.55], [2.13, 18.8, 34.51], [2.13, 16.61, 32.15], [4.26, 18.7, 32.13], [4.26, 16.63, 32.47], [4.26, 12.35, 43.58], [2.13, 14.5, 43.51], [2.13, 12.35, 41.34], [4.27, 14.5, 41.34], [4.27, 12.35, 41.31], [0.0, 12.35, 39.05], [2.13, 14.5, 39.03], [2.13, 12.35, 36.78], [4.26, 14.51, 36.78], [4.26, 12.35, 36.78], [-0.0, 12.36, 34.51], [2.13, 14.5, 34.54], [2.13, 12.38, 32.16], [-0.0, 14.53, 32.17], [4.26, 12.39, 32.34], [4.26, 8.04, 43.58], [2.13, 10.19, 43.51], [2.13, 8.04, 41.34], [4.27, 10.19, 41.34], [4.27, 8.04, 41.31], [0.0, 8.04, 39.05], [2.13, 10.19, 39.03], [2.13, 8.04, 36.78], [4.26, 10.2, 36.78], [4.26, 8.04, 36.78], [-0.0, 8.09, 34.51], [2.13, 10.23, 34.5], [2.13, 8.19, 32.1], [4.26, 10.26, 32.04], [4.26, 8.14, 32.42], [4.26, 3.74, 43.58], [2.13, 5.89, 43.51], [2.13, 3.73, 41.34], [4.27, 5.89, 41.34], [4.27, 3.73, 41.31], [0.0, 3.74, 39.05], [2.13, 5.89, 39.03], [2.13, 3.74, 36.78], [4.26, 5.89, 36.78], [4.26, 3.74, 36.78], [4.26, 3.72, 34.45], [2.13, 5.9, 34.51], [2.13, 3.77, 31.88], [-0.0, 5.97, 32.21], [4.26, 3.74, 32.34], [4.26, 20.97, 43.58], [2.13, 1.58, 43.51], [2.13, 20.97, 41.34], [4.27, 1.58, 41.34], [4.27, 20.96, 41.31], [0.0, 20.97, 39.05], [2.13, 1.58, 39.03], [2.13, 20.97, 36.78], [4.26, 1.58, 36.78], [4.26, 20.97, 36.78], [-0.0, 20.96, 34.48], [2.13, 1.57, 34.46], [2.13, 20.84, 32.13], [-0.0, 1.54, 32.06], [4.26, 20.87, 32.3]], "largest_force_eV_per_A": 0.026}, "notes_on_the_results": {"warnings": ["The Fermi level has reached r²SCAN's own conduction band, whose carriers hold it back, so the barriers are less sure. The edges are read just behind the relaxed atoms.", "A negative barrier's size isn't reliable, since the edges were corrected after the charge had settled, and the k-mesh misses the band's extremum. It means that there is little or no barrier, and that the other is about the gap.", "The joined cell has rearranged, moving an atom of Ag in CaAgAs by 1.9 Å, and another search could end elsewhere.", "The crystals have begun to react or mix, and the values include that. These atoms have lost at least half of their shortest bonds to their own crystal, and are bonded to the other: 1 Ag of CaAgAs (from As to Sc).", "The comparison with measurements had no search of the whole zone, and took every spin–orbit shift from r²SCAN, so it doesn't test how the edges of CaAgAs are found here."]}, "run_times": ["structure search with the learned potential PET-MAD and D3 (183 atoms): 433 s on 16 vCPUs (AMD EPYC).", "r²SCAN+rVV10 potentials and edges of a bulk crystal in our DFT code (9 atoms): 6 s on 16 vCPUs (AMD EPYC).", "HSE06 band edges of a bulk crystal in our DFT code (9 atoms): 12 s on 16 vCPUs (AMD EPYC).", "r²SCAN+rVV10 relaxation of a slab in our DFT code, 7 runs (75 to 183 atoms): 82 to 2,103 s each on 16 vCPUs (AMD EPYC).", "r²SCAN+rVV10 single point of a slab in our DFT code, 3 runs (183 atoms): 354 to 432 s each on 60 vCPUs (Intel Xeon).", "r²SCAN+rVV10 single point of a slab in our DFT code, 4 runs (75 to 108 atoms): 103 to 319 s each on 16 vCPUs (AMD EPYC, Intel Xeon).", "HSE06 band edges of CaAgAs, at listed points and over the zone, in our DFT code (9 atoms): 65 s on 16 vCPUs (Intel Xeon).", "HSE06 band edges of CaAgAs over the zone, without and with spin–orbit coupling, each started from r²SCAN, in our DFT code (9 atoms): 1,268 s on 16 vCPUs (Intel Xeon)."]}